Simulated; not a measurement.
{"formula": "Zr2PTe", "space_group": "P6_3/mmc", "property": "Bader charges", "method": {"name": "r²SCAN, with Bader's analysis of the density", "program": "our DFT code", "known_error": "In our tests on over 100 crystals, our DFT code's and VASP's mean charges of an element differed by 0.01 e in the median, and by about 0.3 e at most, in perchlorates, where our DFT code's match a calculation with all the electrons."}, "notes": ["A Bader charge is not an oxidation state: in a salt it's usually smaller, and in an alloy it also counts how the atoms share the space.", "Our own script averages the atoms' charges, and gives any maximum of the density on a bond between two like atoms of a non-metal or metalloid to those atoms.", "Electrons between the atoms, as in an electride, count as an atom's unless the density has a maximum there.", "The values leave out spin–orbit coupling."], "values": {"mean_charges_e": {"Zr": 1.57, "P": -1.97, "Te": -1.18}, "mean_basin_volumes_Å3": {"Zr": 14.8, "P": 23.9, "Te": 32.9}}, "structure": {"cell": {"a": 3.901, "c": 13.12}, "sites": [["Zr", "4f", "1/3", "2/3", 0.5964], ["P", "2a", 0, 0, 0], ["Te", "2c", "1/3", "2/3", 0.25]], "relaxed_in": "r²SCAN", "starting_structure": "a guess, made by putting other elements into another crystal's structure, and relaxing or resizing it with learned potentials"}, "ground_state": {"method": "r²SCAN", "program": "our DFT code", "energy_above_hull_meV_per_atom": 0, "magnetic_order": "none"}, "run_times": {"this_property": ["Our DFT code, r²SCAN single point with Bader charges (8 atoms, 676 k-points): 18 s on 4 vCPUs (AMD EPYC)."]}}